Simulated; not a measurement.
{"series": "Pairs of Ga on a site of Al with a defect on a site of O in α-Al2O3, at the charge +2", "what_changes": "the partner", "about": "These values are gathered from the members' own records, and the series may have further members that aren't given here. A pair of members is compared in the methods that have both. The methods disagree on it if two put it in opposite orders, each by more than any stated margin, and it's otherwise too close to tell if one is within that margin. Signs are counted likewise. A percentage is null where the mean size is within the margin. Agreement between methods doesn't show that they're right.", "quantities": [{"quantity": "the relaxation volume with the Fermi level tied to the conduction band's edge, in Å³", "methods_and_checks": ["Plane-wave PAW DFT, from supercells' stresses, with each method on its own lattice. Against measurements, and as a share of their mean size, HSE06 missed the volumes of 12 dopants in Si, Ge, GaAs and diamond by 20% on average, the pressure shifts of 16 levels in Si, Ge, GaAs and InP by 19%, and the traceless dipoles of 6 defects in Si and diamond by 26%, with every clear sign right. Most of those levels' shifts are largely the band's own. No other host was checked, and so no oxide or nitride."], "members": [{"member": "Cl on a site of O", "HSE06": 33.3, "DD-r²SCAN": 32.7, "r²SCAN": 32.5}, {"member": "a vacancy of O", "HSE06": 22.9, "DD-r²SCAN": 22.1, "r²SCAN": 22.4}], "agreement": {"margin": 0.7, "all methods": {"on_each_member's_sign": {"agree": 2, "disagree": 0}, "on_each_pair's_order": {"agree": 1, "disagree": 0}}, "DD-r²SCAN against HSE06": {"on_each_member's_sign": {"agree": 2, "disagree": 0}, "on_each_pair's_order": {"agree": 1, "disagree": 0}, "mean_difference": -0.7, "mean_absolute_difference_as_percent_of_the_mean_size": 2.5, "mean_absolute_difference_in_changes_between_members_as_percent_of_their_mean_size": 1.9}, "r²SCAN against HSE06": {"on_each_member's_sign": {"agree": 2, "disagree": 0}, "on_each_pair's_order": {"agree": 1, "disagree": 0}, "mean_difference": -0.65, "mean_absolute_difference_as_percent_of_the_mean_size": 2.3, "mean_absolute_difference_in_changes_between_members_as_percent_of_their_mean_size": 2.9}}}]}